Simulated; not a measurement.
{"material": "Amm2 BaTiO₃(100) on F-43m YNiSb(100)", "family": "junctions of semiconductors and insulators", "design": {"substrate": "YNiSb", "film": "BaTiO3 Amm2", "fit": 1}, "method": "One abrupt interface between two stoichiometric slabs in vacuum, at 0 K, with the film strained to the substrate. Indices are on the axes of each space group's standard setting. Each crystal was relaxed beforehand in r²SCAN+rVV10 in VASP. The learned potential PET-MAD ranked its faces and endings, and with D3 chose the arrangement, and but for magnetic metals and some other magnets set the film's thinning and inner displacements and each slab's far face, which DFT holds as they are. r²SCAN+rVV10 in our DFT code (PAW, 480 eV, dipole correction) relaxed up to 6 Å on each side of the interface, and the same atoms of each slab alone, for up to three pairs of endings. The values are those of the pair with the highest work of separation less the cost of its two cuts, which is the potential's less what the bare slabs gain in DFT. Band edges are those of the unstrained bulk crystals in HSE06, plus any spin–orbit shift from r²SCAN in VASP, lined up by the atoms' potentials in each slab's middle, and followed to the interface along any field there.", "check_against_measurements": {"summary": "The valence offsets were compared with published measurements on 103 pairs, whatever face was measured, and the conduction offsets on 40, many of them derived from measured gaps. They were 0.91 and 0.93 eV off (root mean square). Half of the valence offsets were within 0.38 eV, but 19 missed by over 1 eV, and the worst by 3.9 eV. Sorted afterwards, those with a face that is said to be made neutral by a partly filled plane, or with a warning of a field, did no better than predicting no change, and those with a gap of over 6 eV were about 1.2 eV off. The work and the dipole are unchecked. About a fifth of the library was added after this comparison: most of its magnets, ordered alloys and semimetals, every crystal of over 24 atoms, and those with Pr, Nd or a noble gas.", "properties": {"valence offset": {"bar": "missed, with a mean error in a change of 0.92 eV, against a bar of 0.35 and 1.76 for predicting no change", "least_change_taken_as_resolved": "0.95 eV"}, "conduction offset": {"bar": "missed, with a mean error in a change of 0.70 eV, against a bar of 0.35 and 1.42 for predicting no change", "least_change_taken_as_resolved": "0.95 eV"}}}, "known_limit": "Our DFT code often warns that a k-mesh, which is shifted off Γ, lacks the crystal's symmetry. For 107 bulk crystals with that warning, the HSE06 gaps were within 0.1 eV of VASP's. Its effect on the slabs is untested.", "warnings": ["Nothing tests how far the two crystals would react in time, or whether this interface could be grown. Other faces, endings or oxygen contents can give very different values."], "caution": "Some of these results are doubtful; see the notes after them.", "substrate": {"formula": "YNiSb", "space_group": "F-43m", "lattice_lengths_A": [6.312, 6.312, 6.312], "face": "(100)", "cells_in_the_ending": 2, "outer_planes_before_relaxing": "Ni, Y₂Sb₂ at 1.6 Å", "on_the_relaxed_bare_face": "each element's outermost atom lies at a depth of 0.0 Å for Ni, 1.1 Å for Sb and 1.1 Å for Y", "hse06_gap_eV": 0.4, "r2scan_rvv10_gap_without_spin_orbit_coupling_eV": 0.4, "spin_orbit_coupling_included": true, "bare_ionisation_energy_eV": 3.82, "bare_electron_affinity_eV": 3.42}, "film": {"formula": "BaTiO3", "space_group": "Amm2", "lattice_lengths_A": [3.972, 5.668, 5.683], "face": "(100)", "cells_in_the_ending": 1, "outer_planes_before_relaxing": "TiO₂, BaO at 2.0 Å", "on_the_relaxed_bare_face": "each element's outermost atom lies at a depth of 0.0 Å for O, 0.1 Å for Ti and 1.9 Å for Ba", "note": "The lattice lengths are the unstrained crystal's, and the bare levels the strained film's.", "hse06_gap_eV": 3.52, "r2scan_rvv10_gap_without_spin_orbit_coupling_eV": 2.44, "spin_orbit_coupling_included": true, "bare_ionisation_energy_eV": 7.54, "bare_electron_affinity_eV": 4.02}, "fit": "5 cells of BaTiO₃(100) on 4 of YNiSb(100), with [031] along [01-1], in 79.7 Å² and 209 atoms; the film is strained by −0.4% and −0.7% in the plane and +0.6% along its normal", "values": {"valence_offset_eV": -3.46, "conduction_offset_eV": -0.34, "work_of_separation_J_per_m2": 1.64, "shortest_distance_across_A": 1.8, "interface_dipole_eV": 0.25, "alignment": "staggered (type II), with the lower conduction edge in BaTiO₃ and the higher valence edge in YNiSb"}, "standard_errors": {"valence_offset_eV": 0.2, "conduction_offset_eV": 0.2, "interface_dipole_eV": 0.2}, "definitions": {"valence_offset_eV": "The film's valence edge less the substrate's.", "conduction_offset_eV": "The film's conduction edge less the substrate's.", "work_of_separation_J_per_m2": "The energy to part the interface into two relaxed slabs, with the film still strained.", "shortest_distance_across_A": "The shortest distance between an atom of the substrate and one of the film.", "interface_dipole_eV": "How far joining raises the film's levels against the substrate's, from where a common vacuum level puts them.", "standard_errors": "Rough allowances for tied endings, a field in a slab, charge in r²SCAN's bands or a semimetal's gap on the k-mesh. They aren't statistical, and leave out the method's own error."}, "search": ["the learned potential PET-MAD, with D3's dispersion, relaxed 32 placings of 2 pairs of endings, and has a work of separation of 1.64 J/m² for this one", "YNiSb(100) is made neutral by a partly filled outer plane, and ends, before relaxing and in 2 cells of its face, in Ni, Y₂Sb₂ at 1.6 Å", "BaTiO₃ ends, before relaxing and in one cell of its face, in TiO₂, BaO at 2.0 Å"], "other_endings": ["in the same DFT with BaTiO₃ ending in BaO, TiO₂ at 2.0 Å, which ranks 0.91 J/m² behind: valence offset −1.90 eV, conduction offset +1.22 eV, dipole −1.79 eV and work of separation 0.73 J/m², with a bare ionisation energy of 3.93 eV for BaTiO₃ and O–Ni nearest across (its joined cell's furthest atom, of Ni, moved 0.77 Å; less sure, for a field in a slab and states deep in a bare slab's gap)"], "bonding": "shortest distance across 1.80 Å (O–Ni, the film's atom first); contacts within 1.17 times their covalent radii and 0.7 Å of both atoms' shortest: O–Ni 2.5 per nm² at 1.80–1.85 Å, O–Y 5.0 per nm² at 2.27–2.39 Å, Ti–Sb 2.5 per nm² at 3.08–3.15 Å", "structure": {"cell_A": [[0.0, 8.927, 0.0], [-8.927, 0.0, 0.0], [0.0, 0.0, 56.0]], "symbols": "Ni Y Sb Y Sb Ni Ni Y Sb Y Sb Ni Ni Y Sb Y Sb Ni Ni Y Sb Y Sb Ni Ni Y Sb Y Sb Ni Ni Y Sb Y Sb Ni Ni Y Sb Y Sb Ni Ni Y Sb Y Sb Ni Ni Y Sb Y Sb Ni Ni Y Sb Y Sb Ni Ni Y Sb Y Sb Ni Ni Y Sb Y Sb Ni Ni Y Sb Y Sb Ni Ni Y Sb Y Sb Ni Ba O Ti O O Ba O Ti O O Ba O Ti O O Ba O Ti O O Ba O Ti O O Ba O Ti O O Ba O Ti O O Ba O Ti O O Ba O Ti O O Ba O Ti O O Ba O Ti O O Ba O Ti O O Ba O Ti O O Ba O Ti O O Ba O Ti O O Ba O Ti O O Ba O Ti O O Ba O Ti O O Ba O Ti O O Ba O Ti O O Ba O Ti O O Ba O Ti O O Ba O Ti O O Ba O Ti O O Ba O Ti O O", "substrate_atoms": 84, "positions_from_the_learned_potential_A": [[-2.23, 4.47, 7.55], [-0.09, 0.0, 8.74], [-2.23, 2.24, 8.69], [-8.84, 4.47, 8.74], [-6.7, 2.22, 8.69], [-8.93, 6.7, 10.31], [-0.0, 2.23, 10.31], [-2.23, 6.69, 11.87], [-8.92, 4.46, 11.87], [-2.23, 2.24, 11.87], [-0.01, 0.0, 11.87], [-2.23, 4.46, 13.44], [-6.69, 4.46, 13.44], [-0.0, 0.0, 15.01], [-2.23, 2.23, 15.01], [0.0, 4.46, 15.01], [-2.23, 6.69, 15.01], [-0.0, 6.69, 16.59], [-0.0, 2.23, 16.59], [-6.69, 2.23, 18.17], [0.0, 4.46, 18.17], [-2.23, 2.23, 18.17], [0.0, 0.0, 18.17], [-2.23, 4.46, 19.75], [-6.69, 4.46, 19.75], [-0.0, 0.0, 21.33], [-2.23, 2.23, 21.33], [0.0, 4.46, 21.33], [-2.23, 6.69, 21.33], [0.0, 6.69, 22.9], [0.0, 2.23, 22.9], [-6.7, 2.22, 24.43], [-8.92, 4.48, 24.54], [-6.69, 6.69, 24.44], [-0.02, 8.9, 24.53], [-2.22, 4.49, 26.08], [-6.67, 4.45, 26.06], [-8.85, 8.71, 27.92], [-2.09, 2.19, 27.45], [-0.09, 4.7, 27.95], [-6.86, 2.27, 27.45], [-0.02, 2.24, 28.88], [-6.69, 0.0, 7.55], [-4.55, 4.47, 8.74], [-6.7, 6.71, 8.69], [-4.38, 0.0, 8.74], [-2.23, 6.69, 8.69], [-4.46, 2.23, 10.31], [-4.46, 6.7, 10.31], [-6.69, 2.22, 11.87], [-4.46, 8.93, 11.87], [-6.7, 6.7, 11.87], [-4.47, 4.46, 11.87], [-6.69, 0.0, 13.44], [-2.23, 0.0, 13.44], [-4.46, 4.46, 15.01], [-6.69, 6.69, 15.01], [-4.46, 0.0, 15.01], [-6.69, 2.23, 15.01], [-4.46, 2.23, 16.59], [-4.46, 6.69, 16.59], [-2.23, 6.69, 18.17], [-4.46, 0.0, 18.17], [-6.69, 6.69, 18.17], [-4.46, 4.46, 18.17], [-6.69, 0.0, 19.75], [-2.23, 0.0, 19.75], [-4.46, 4.46, 21.33], [-6.69, 6.69, 21.33], [-4.46, 0.0, 21.33], [-6.69, 2.23, 21.33], [-4.46, 2.23, 22.9], [-4.46, 6.69, 22.9], [-2.24, 6.7, 24.44], [-4.47, 0.02, 24.54], [-2.22, 2.25, 24.43], [-4.46, 4.44, 24.54], [-6.71, 8.9, 26.06], [-2.27, 0.0, 26.05], [-4.27, 4.21, 27.95], [-6.56, 6.58, 27.52], [-4.68, 0.24, 27.92], [-2.37, 6.8, 27.52], [-4.45, 6.7, 28.94], [-0.95, 0.5, 48.4], [-7.15, 1.41, 48.45], [-7.23, 1.39, 46.55], [-0.0, 2.29, 46.53], [-8.04, 8.56, 46.53], [-0.96, 0.5, 44.49], [-7.14, 1.41, 44.5], [-7.29, 1.36, 42.52], [-8.89, 2.3, 42.52], [-8.02, 8.6, 42.52], [-0.96, 0.49, 40.52], [-7.14, 1.41, 40.52], [-7.29, 1.36, 38.52], [-8.89, 2.3, 38.52], [-8.02, 8.6, 38.52], [-0.96, 0.49, 36.52], [-7.14, 1.41, 36.52], [-7.22, 1.38, 34.58], [-8.89, 2.29, 34.5], [-8.02, 8.58, 34.52], [-0.86, 0.54, 32.53], [-7.06, 1.35, 32.42], [-6.96, 1.62, 30.45], [-8.87, 2.26, 30.68], [-8.28, 8.33, 30.05], [-6.31, 7.64, 48.4], [-3.58, 8.55, 48.45], [-3.66, 8.53, 46.55], [-5.36, 0.51, 46.53], [-4.47, 6.78, 46.53], [-6.31, 7.64, 44.49], [-3.57, 8.55, 44.5], [-3.71, 8.5, 42.52], [-5.32, 0.51, 42.52], [-4.45, 6.81, 42.52], [-6.32, 7.64, 40.52], [-3.57, 8.55, 40.52], [-3.71, 8.5, 38.52], [-5.32, 0.51, 38.52], [-4.45, 6.81, 38.52], [-6.32, 7.64, 36.52], [-3.57, 8.55, 36.52], [-3.69, 8.5, 34.6], [-5.34, 0.52, 34.56], [-4.46, 6.79, 34.53], [-6.32, 7.72, 32.54], [-3.66, 8.59, 32.59], [-3.47, 8.48, 30.76], [-5.31, 0.52, 30.17], [-4.5, 6.77, 30.78], [-2.73, 5.86, 48.4], [-0.0, 6.77, 48.45], [-0.09, 6.74, 46.55], [-1.79, 7.65, 46.53], [-0.9, 4.99, 46.53], [-2.74, 5.85, 44.49], [-0.0, 6.77, 44.5], [-0.14, 6.72, 42.52], [-1.75, 7.66, 42.52], [-0.88, 5.02, 42.52], [-2.75, 5.85, 40.52], [-8.93, 6.77, 40.52], [-0.14, 6.72, 38.52], [-1.75, 7.66, 38.52], [-0.88, 5.02, 38.52], [-2.75, 5.85, 36.52], [-8.93, 6.77, 36.52], [-0.12, 6.74, 34.6], [-1.77, 7.64, 34.52], [-0.88, 5.01, 34.53], [-2.72, 5.8, 32.55], [-0.03, 6.76, 32.52], [-0.11, 6.75, 30.65], [-1.86, 7.62, 30.74], [-0.72, 5.06, 30.09], [-8.09, 4.07, 48.4], [-5.36, 4.98, 48.45], [-5.44, 4.96, 46.55], [-7.14, 5.86, 46.53], [-6.26, 3.21, 46.53], [-8.1, 4.07, 44.49], [-5.36, 4.98, 44.5], [-5.5, 4.93, 42.52], [-7.1, 5.87, 42.52], [-6.24, 3.24, 42.52], [-8.1, 4.07, 40.52], [-5.35, 4.98, 40.52], [-5.5, 4.93, 38.52], [-7.1, 5.87, 38.52], [-6.24, 3.24, 38.52], [-8.1, 4.07, 36.52], [-5.35, 4.98, 36.52], [-5.49, 4.95, 34.58], [-7.12, 5.86, 34.52], [-6.25, 3.21, 34.53], [-8.13, 4.04, 32.54], [-5.31, 4.94, 32.59], [-5.58, 5.12, 30.73], [-7.17, 5.87, 30.76], [-6.19, 3.27, 30.56], [-4.52, 2.29, 48.4], [-1.79, 3.2, 48.45], [-1.87, 3.17, 46.55], [-3.57, 4.08, 46.53], [-2.69, 1.42, 46.53], [-4.53, 2.28, 44.49], [-1.79, 3.2, 44.5], [-1.93, 3.14, 42.52], [-3.53, 4.08, 42.52], [-2.67, 1.45, 42.52], [-4.53, 2.28, 40.52], [-1.78, 3.2, 40.52], [-1.93, 3.14, 38.52], [-3.53, 4.08, 38.52], [-2.67, 1.45, 38.52], [-4.53, 2.28, 36.52], [-1.78, 3.2, 36.52], [-1.9, 3.15, 34.59], [-3.54, 4.06, 34.55], [-2.64, 1.44, 34.51], [-4.49, 2.31, 32.54], [-1.84, 3.26, 32.41], [-1.96, 3.03, 30.48], [-3.53, 4.03, 30.15], [-2.7, 1.33, 30.62]], "relaxed_positions_A": [[-2.23, 4.47, 7.55], [-0.09, 0.0, 8.74], [-2.23, 2.24, 8.69], [-8.84, 4.47, 8.74], [-6.7, 2.22, 8.69], [-8.93, 6.7, 10.31], [-0.0, 2.23, 10.31], [-2.23, 6.69, 11.87], [-8.92, 4.46, 11.87], [-2.23, 2.24, 11.87], [-0.01, 0.0, 11.87], [-2.23, 4.46, 13.44], [-6.69, 4.46, 13.44], [0.0, 0.0, 15.01], [-2.23, 2.23, 15.01], [0.0, 4.46, 15.01], [-2.23, 6.69, 15.01], [0.0, 6.69, 16.59], [0.0, 2.23, 16.59], [-6.69, 2.23, 18.17], [0.0, 4.46, 18.17], [-2.23, 2.23, 18.17], [0.0, 0.0, 18.17], [-2.23, 4.46, 19.75], [-6.69, 4.46, 19.75], [0.0, 0.0, 21.33], [-2.23, 2.23, 21.33], [0.0, 4.46, 21.33], [-2.23, 6.69, 21.33], [0.0, 6.69, 22.9], [0.0, 2.23, 22.9], [-6.7, 2.22, 24.42], [-8.92, 4.48, 24.55], [-6.69, 6.69, 24.44], [-0.01, 8.91, 24.54], [-2.24, 4.49, 26.09], [-6.69, 4.45, 26.08], [-8.82, 8.7, 27.93], [-2.09, 2.21, 27.46], [-0.13, 4.7, 27.96], [-6.88, 2.26, 27.46], [-0.03, 2.25, 28.89], [-6.69, 0.0, 7.55], [-4.55, 4.47, 8.74], [-6.7, 6.71, 8.69], [-4.38, 0.0, 8.74], [-2.23, 6.69, 8.69], [-4.46, 2.23, 10.31], [-4.46, 6.7, 10.31], [-6.69, 2.22, 11.87], [-4.46, 8.93, 11.87], [-6.7, 6.7, 11.87], [-4.47, 4.46, 11.87], [-6.69, 0.0, 13.44], [-2.23, 0.0, 13.44], [-4.46, 4.46, 15.01], [-6.69, 6.69, 15.01], [-4.46, 0.0, 15.01], [-6.69, 2.23, 15.01], [-4.46, 2.23, 16.59], [-4.46, 6.69, 16.59], [-2.23, 6.69, 18.17], [-4.46, 0.0, 18.17], [-6.69, 6.69, 18.17], [-4.46, 4.46, 18.17], [-6.69, 0.0, 19.75], [-2.23, 0.0, 19.75], [-4.46, 4.46, 21.33], [-6.69, 6.69, 21.33], [-4.46, 0.0, 21.33], [-6.69, 2.23, 21.33], [-4.46, 2.23, 22.9], [-4.46, 6.69, 22.9], [-2.24, 6.7, 24.44], [-4.46, 0.01, 24.55], [-2.23, 2.25, 24.42], [-4.47, 4.45, 24.55], [-6.7, 8.91, 26.08], [-2.24, 0.02, 26.07], [-4.3, 4.21, 27.93], [-6.55, 6.58, 27.52], [-4.65, 0.27, 27.91], [-2.38, 6.82, 27.52], [-4.46, 6.72, 28.94], [-0.94, 0.5, 48.4], [-7.14, 1.41, 48.44], [-7.22, 1.39, 46.54], [0.01, 2.29, 46.53], [-8.04, 8.56, 46.53], [-0.95, 0.5, 44.49], [-7.14, 1.41, 44.49], [-7.28, 1.36, 42.51], [-8.88, 2.3, 42.51], [-8.02, 8.59, 42.51], [-0.96, 0.49, 40.51], [-7.13, 1.41, 40.51], [-7.28, 1.36, 38.51], [-8.88, 2.3, 38.52], [-8.02, 8.59, 38.52], [-0.96, 0.49, 36.52], [-7.13, 1.41, 36.52], [-7.22, 1.39, 34.54], [-8.89, 2.29, 34.49], [-8.02, 8.57, 34.51], [-0.85, 0.53, 32.5], [-7.06, 1.34, 32.44], [-6.98, 1.58, 30.46], [-8.89, 2.26, 30.68], [-8.23, 8.4, 30.1], [-6.3, 7.64, 48.4], [-3.57, 8.55, 48.44], [-3.65, 8.53, 46.54], [-5.35, 0.51, 46.53], [-4.47, 6.78, 46.53], [-6.31, 7.64, 44.49], [-3.57, 8.55, 44.49], [-3.71, 8.5, 42.51], [-5.31, 0.51, 42.51], [-4.45, 6.81, 42.51], [-6.31, 7.63, 40.51], [-3.56, 8.55, 40.51], [-3.71, 8.5, 38.51], [-5.31, 0.51, 38.52], [-4.45, 6.81, 38.52], [-6.31, 7.63, 36.52], [-3.56, 8.55, 36.52], [-3.68, 8.51, 34.57], [-5.33, 0.51, 34.55], [-4.46, 6.78, 34.53], [-6.31, 7.71, 32.5], [-3.64, 8.58, 32.59], [-3.47, 8.49, 30.73], [-5.29, 0.49, 30.2], [-4.49, 6.75, 30.78], [-2.73, 5.86, 48.4], [0.0, 6.77, 48.44], [-0.08, 6.74, 46.54], [-1.78, 7.65, 46.53], [-0.89, 4.99, 46.53], [-2.73, 5.85, 44.49], [0.0, 6.77, 44.49], [-0.14, 6.71, 42.51], [-1.74, 7.65, 42.51], [-0.88, 5.02, 42.51], [-2.74, 5.85, 40.51], [-8.92, 6.77, 40.51], [-0.14, 6.71, 38.51], [-1.74, 7.65, 38.52], [-0.88, 5.02, 38.52], [-2.74, 5.85, 36.52], [-8.92, 6.77, 36.52], [-0.1, 6.74, 34.57], [-1.76, 7.64, 34.51], [-0.87, 5.01, 34.52], [-2.71, 5.81, 32.53], [-0.02, 6.75, 32.48], [-0.07, 6.75, 30.6], [-1.84, 7.63, 30.7], [-0.76, 5.0, 30.14], [-8.08, 4.07, 48.4], [-5.35, 4.98, 48.44], [-5.44, 4.96, 46.54], [-7.13, 5.86, 46.53], [-6.25, 3.21, 46.53], [-8.09, 4.07, 44.49], [-5.35, 4.98, 44.49], [-5.49, 4.93, 42.51], [-7.1, 5.87, 42.51], [-6.23, 3.24, 42.51], [-8.1, 4.06, 40.51], [-5.35, 4.98, 40.51], [-5.49, 4.93, 38.51], [-7.1, 5.87, 38.52], [-6.23, 3.24, 38.52], [-8.1, 4.06, 36.52], [-5.35, 4.98, 36.52], [-5.47, 4.95, 34.56], [-7.12, 5.87, 34.51], [-6.25, 3.2, 34.52], [-8.13, 4.05, 32.5], [-5.3, 4.94, 32.59], [-5.53, 5.08, 30.72], [-7.15, 5.85, 30.71], [-6.23, 3.24, 30.57], [-4.51, 2.29, 48.4], [-1.78, 3.2, 48.44], [-1.87, 3.17, 46.54], [-3.56, 4.08, 46.53], [-2.68, 1.42, 46.53], [-4.52, 2.28, 44.49], [-1.78, 3.2, 44.49], [-1.92, 3.14, 42.51], [-3.52, 4.08, 42.51], [-2.66, 1.45, 42.51], [-4.53, 2.28, 40.51], [-1.78, 3.2, 40.51], [-1.92, 3.14, 38.51], [-3.52, 4.08, 38.52], [-2.66, 1.45, 38.52], [-4.53, 2.28, 36.52], [-1.78, 3.2, 36.52], [-1.89, 3.15, 34.55], [-3.54, 4.06, 34.55], [-2.64, 1.44, 34.51], [-4.49, 2.3, 32.52], [-1.86, 3.26, 32.43], [-1.96, 3.07, 30.48], [-3.6, 4.05, 30.19], [-2.68, 1.35, 30.61]], "largest_force_eV_per_A": 0.039}, "notes_on_the_results": {"warnings": ["The slab of YNiSb carries a field, by which its levels are put 0.17 eV higher at the interface than in its middle. The values are less sure for that.", "YNiSb's bare levels, and so the dipole, are those of its partly filled plane, and may be far from a real surface's. So may the line-up, where the crystals hardly bond.", "The slab of BaTiO₃ carries a field, by which its levels are put 0.27 eV lower at the interface than in its middle. The values are less sure for that.", "In r²SCAN's narrower gaps the two crystals' bands overlap, so charge that passes between them may make the offsets too small."]}, "run_times": ["structure search with the learned potential PET-MAD and D3 (209 atoms): 440 s on 16 vCPUs (AMD EPYC).", "r²SCAN+rVV10 potentials and edges of a bulk crystal in our DFT code, 2 runs (3 to 5 atoms): 7 to 17 s each on 16 vCPUs (Intel Xeon).", "HSE06 band edges of a bulk crystal in our DFT code, 2 runs (3 to 5 atoms): 7 to 19 s each on 16 vCPUs (AMD EPYC, Intel Xeon).", "r²SCAN+rVV10 relaxation of a slab in our DFT code, 5 runs (84 to 209 atoms): 79 to 1,908 s each on 16 vCPUs (Intel Xeon).", "r²SCAN+rVV10 single point of a slab in our DFT code, 2 runs (209 atoms): 410 to 887 s each on 60 vCPUs (Intel Xeon).", "r²SCAN+rVV10 single point of a slab in our DFT code, 3 runs (84 to 125 atoms): 146 to 200 s each on 16 vCPUs (Intel Xeon)."]}